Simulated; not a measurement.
{"film": "amorphous In–Ga–Zn oxide (In:Ga:Zn = 10:1:1)", "defect": "an added N₂ molecule", "series": "N₂ molecules in amorphous In–Ga–Zn oxide (In:Ga:Zn = 10:1:1), from site to site", "method": "Plane-wave PAW DFT in our DFT code, at the one k-point (¼, ¼, ¼) and at the film's own fixed lattice. r²SCAN found the structures, with the middle of a smooth cutoff at 330 eV in the searches and then at 540 eV. HSE06, DD-PBE0 and HISS are single points at those structures, at 510 eV. DD-PBE0 has 1/ε∞ = 0.25 of exact exchange, by the film's calculated ε∞, and HISS is a double range-separated hybrid. An even number of electrons was relaxed without spin, and then tested for a lower magnetic state in r²SCAN, but not in the hybrids. \"HSE06, relaxed\" is no single point, but has each structure converged again in HSE06. At each charge DFT relaxed starting structures about the site. Where a first round of those gave a form of the wanted sort, with an even number of electrons, a learned potential proposed more. The lowest form of that sort was taken, which needn't be the lowest in the cell. Where hops were searched, it then settled, step by step, into any lower minimum that it reaches with its charge kept, either over less than 0.2 eV or, if that minimum is no hop away, by a way no higher than its lowest hop. The film wasn't annealed about it. Only whole, neutral N₂ was searched. The first starts lay within about 3.5 Å of the chosen O, and were followed wherever they relaxed to. No dispersion correction was added, which would lower a molecule's energy in the film. Its turning and rattling are treated as harmonic vibrations, which is crude in a wide void. A hop moves the defect by over 1.5 Å, or changes which anions are bonded to each other. It keeps its charge all the way, and in r²SCAN has a barrier back of at least 0.15 eV. Ways on which the charge leaves for a band weren't aimed at, and don't count. A hop may only cross the void that it's in, and leaving that can take several times as much, so the lowest doesn't show how mobile it is. It starts beside its cell's widest void, so the barriers to leaving that are probably higher than those between narrower places. A hop's barrier is r²SCAN's highest saddle over the start, with no zero-point energy or correction for images. Where it has several, those within 0.1 eV of that one were tested too, and some lower ones, as where its prefactor is large. Its rate adds the waiting time over any of them that lengthens the wait by a quarter or more in some method. An untested one may still be the slowest. A rate is along that one way, and counts no time in any minimum but the start. A hop's end may fall further. A single hop may be undone, so these aren't the activation energies of diffusion. Climbing-image nudged elastic bands (NEBs) ran towards the likeliest neighbouring minima. A saddle was sought at each hump, and any that converged was relaxed down both sides, until saddles, or NEBs with no hump, joined the two ends, or a few rounds had run. The lowest hops found are given, with each sort of end in turn. Rates are from harmonic transition-state theory with quantum modes and no thermal expansion, times Skodje and Truhlar's tunnelling factor for a parabolic barrier. A prefactor is one saddle's rate divided by exp(−barrier/kT), so it includes the zero-point energy, which the barrier leaves out. Every method's rate has r²SCAN's prefactor, in which any other mode within 15 cm⁻¹ of zero counts as 15. The modes are the whole cell's, at the lower cutoff. Structures and charges are r²SCAN's. A way that was still unjoined after a few rounds of NEBs was dropped, unless those put it under every joined hop, in which case more were run. In, Ga and Zn count as bonded to O, F or N within 2.65, 2.35 and 2.5 Å, and to Cl within 0.35 more. Two anions are bonded within 2.1 Å, or 2.3 with Cl. A metal's count of O leaves out an added O₂. Its bond to O is broken or made if it passes that length by 0.15 Å on both sides.", "film's_making": "The film is modelled by 7 cubic, periodic and stoichiometric cells of 177 atoms, with no surface and no hydrogen of their own. A learned potential cooled each from a melt, at 30 K/ps from 1,900 to 700 K, at no pressure. Most compositions were cooled more slowly, but those like this one then tend to crystallise. 1 more of this film's cells was dropped for beginning to crystallise. r²SCAN relaxed the cells to zero pressure, though a cube keeps a shear stress of about 1 GPa, and aged them: it put a vacancy (neutral, and +2) or a proton at each O, or a hydride beside each metal atom, relaxed, undid that and relaxed again, and kept any form that was over 0.04 eV lower with no O–O or metal–metal bond. A wider search can still find lower ones. A sputtered or ALD film isn't made so, and its structure may differ.", "known_errors": "At 14 sites of seven such defects in two compositions, r²SCAN's search was repeated with about twice the starts and paths. Two, of F and Cl in an O's place, found lower starts and hadn't ended. Of the others' 14 lowest barriers, eight stayed within 0.05 eV, and six fell, by 3 to 23%, so a lower hop is often missed. Converged again in cells four times as large, in r²SCAN at the lower cutoff, 13 barriers moved by 0.06 eV (root mean square; 4% of their mean), and one of them by about 20%. Another, which moves 26 atoms, didn't converge there. At the same structures, 94 r²SCAN barriers, none of them O₂'s, differed in VASP by 0.05 eV (root mean square; 4% of their mean), and the oxide ion's by 9%. Against the RPA at the same structures, 131 barriers of F, Cl, N₂ and the oxide ion differed by 8% in r²SCAN, 4% in HSE06, 5% in DD-PBE0 and 14% in HISS (root mean squares, over their mean of 1.3 eV). These defects' prefactors weren't tested, and nor was the harmonic approximation.", "lab_check": "We know of no measured barrier or rate that is surely this defect's, so these values are unchecked.", "cell": {"atoms": "In60 Ga6 Zn6 O105", "side_Å": 13.34, "film's_density_g/cm³": 6.57}, "site": "cell 1, site 138, an O that was chosen beside its cell's widest void", "charges": [{"charge": "0", "start": {"it_is": "an N₂ molecule", "bonds": ["N–N at 1.094 Å"], "its_anions": [{"atom": "N", "its_metals_(and_how_many_O_each_has)": "Zn at 2.26 Å (4 O)", "Bader_charge_e": -0.05}, {"atom": "N", "its_metals_(and_how_many_O_each_has)": "none", "Bader_charge_e": -0.04}]}, "search": "12 relaxations at neighbouring places, 11 NEBs and 8 saddles, some of which may be the same", "hops": [{"hop": "N₂ moves to another place", "its_move_Å": 4.16, "saddles_on_the_way": 2, "film's_change": {"furthest_move": "N by 4.98 Å", "move_over_0.5_Å": "2 N, 2 O and 3 In", "bonds_broken": "1 In–O", "bonds_made": "3 In–O"}, "saddle": {"its_unstable_mode_moves_most": "N", "bonds": ["N–N at 1.103 Å"], "its_anions": [{"atom": "N", "its_metals_(and_how_many_O_each_has)": "In at 2.64 Å (5 O)", "Bader_charge_e": -0.1}, {"atom": "N", "its_metals_(and_how_many_O_each_has)": "none", "Bader_charge_e": -0.01}], "atoms_within_3.5_Å_of_the_moving_N_xyz": "N 0.00 0.00 0.00; N 0.27 -0.17 -1.06; O 2.55 0.04 0.51; O -1.86 -1.77 0.54; In -0.95 2.34 -0.97; O -1.05 2.33 1.09; In 2.24 -1.78 -0.37; Zn -0.30 -1.81 2.24; O 0.81 -2.72 0.94; In -2.86 -0.43 -0.80; O -1.74 0.98 -2.39; O 1.04 3.02 -0.56; In -0.74 -3.08 -0.68; O -1.68 -1.87 -2.26; In 2.76 1.87 -0.68; O -1.50 -0.64 3.08", "imaginary_wavenumber_cm⁻¹": 70}, "end": {"it_is": "an N₂ molecule", "bonds": ["N–N at 1.099 Å"], "its_anions": [{"atom": "N", "its_metals_(and_how_many_O_each_has)": "none", "Bader_charge_e": 0.0}, {"atom": "N", "its_metals_(and_how_many_O_each_has)": "In at 2.50 Å (5 O)", "Bader_charge_e": -0.14}]}, "end_over_the_start_eV": {"r²SCAN": 2.12, "HSE06": 2.08, "DD-PBE0": 2.07, "HISS": 2.01}, "barrier_eV": {"r²SCAN": 2.31, "HSE06": 2.25, "DD-PBE0": 2.24, "HISS": 2.16, "HSE06, relaxed": 2.25}, "barrier's_range_across_methods": {"eV": 0.15, "percent_of_their_mean": 7}, "zero-point_change_eV": 0.06, "rates": {"100 °C": {"prefactor_THz": 0.41, "log10_of_the_rate_per_second": {"r²SCAN": -19.6, "HSE06": -18.8, "DD-PBE0": -18.7, "HISS": -17.6, "HSE06, relaxed": -18.8}, "range_in_decades": 2.0}, "250 °C": {"prefactor_THz": 0.54, "log10_of_the_rate_per_second": {"r²SCAN": -10.6, "HSE06": -9.9, "DD-PBE0": -9.9, "HISS": -9.1, "HSE06, relaxed": -10.0}, "range_in_decades": 1.4}, "400 °C": {"prefactor_THz": 0.61, "log10_of_the_rate_per_second": {"r²SCAN": -5.5, "HSE06": -5.1, "DD-PBE0": -5.0, "HISS": -4.4, "HSE06, relaxed": -5.1}, "range_in_decades": 1.1}}, "notes": ["At the end, relaxing in HSE06 led to another structure, with a move of 0.8 Å, so that has no value."]}], "barriers_of_the_other_hops_that_were_found,_in_r²SCAN_at_the_lower_cutoff_eV": [2.39, 2.92, 4.14]}], "note_on_the_runs": "A run of rough relaxations has up to four, with the time of all and the steps of the longest.", "run_times": ["rough r²SCAN relaxations of a search, in our DFT code, 3 runs (179 atoms): 658 to 1,932 s each on 4 vCPUs (AMD EPYC, Intel Xeon).", "rough r²SCAN bands, with their saddles and descents, in our DFT code, 11 runs (179 atoms): 405 to 8,189 s each on 4 vCPUs (AMD EPYC, AMD EPYC 9755, Intel Xeon).", "r²SCAN saddle search and single point, in our DFT code (179 atoms): 974 s on 8 vCPUs (Intel Xeon).", "single points in HSE06, DD-PBE0, HISS, with the search for lower states, in our DFT code, 2 runs (179 atoms): 41 to 43 s each on one H100.", "HSE06 saddle search and single point, in our DFT code (179 atoms): 35 s on one H100.", "r²SCAN relaxation and single point, in our DFT code (179 atoms): 581 s on 8 vCPUs (Intel Xeon).", "HSE06 relaxation and single point, in our DFT code (179 atoms): 34 s on one H100.", "the whole cell's rough r²SCAN force constants, by finite differences, in our DFT code, 2 runs (179 atoms): 227 to 230 s each on one H100."]}